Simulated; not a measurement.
{"formula": "K2RaPtO4", "space_group": "I-4m2", "property": "magnetic ground state among collinear orders", "method": {"name": "r²SCAN", "program": "dft", "known_error": "On oxides and halides that come out as metals without a U in our tests, it told rightly whether a magnet has a net moment or is an antiferromagnet in 25 of 44, and gave moments to 32 of 38 that have no magnetic order."}, "notes": ["The moments are spins alone, and a site's is that within a sphere whose radius is about 0.4 of its atom's shortest bond.", "The values with spin–orbit coupling rest on a further run, with no atom moved and the spins started along c. All the others leave it out.", "Nearly all the compounds of Ra from which the hull is built are copies of like elements' compounds, so a missing competing phase is likelier than usual.", "The ground state's two gaps alone don't show whether spin–orbit coupling has inverted the bands.", "Without a U, r²SCAN can turn an insulating oxide or halide with moments into a metal.", "The magnetic orders were compared without spin–orbit coupling, which is strong on Pt, and can change which is lowest.", "r²SCAN can give a metal moments that are too large, or that the real one lacks, and can choose the wrong order."], "caution": "Some of these results are doubtful; see the notes after them.", "structure": {"cell": {"a": 6.353, "c": 7.205}, "sites": [["K", "2a", 0, 0, 0], ["K", "2c", 0, 0.5, 0.25], ["Ra", "2b", 0, 0, 0.5], ["Pt", "2d", 0, 0.5, 0.75], ["O", "8h", 0.2852, 0.7852, 0.25]], "relaxed_in": "r²SCAN", "starting_structure": "a guess, made by putting other elements into another crystal's structure, with its cell estimated from like compounds, by learned potentials and a fit to DFT's volumes"}, "values": {"magnetic_order": "antiferromagnetic", "kind_of_order_is_decided_in_this_method": false, "net_moment_μB_per_formula_unit": 0.0, "site_moments_μB": {"Pt": [0.65, -0.65], "O": [0.33, -0.33, 0.13, -0.13]}, "with_spin_orbit": {"sizes_of_spin_moments_μB": {"Pt": 0.58, "O": {"from": 0.12, "to": 0.3}}}, "without_it_on_the_same_k_points": {"sizes_of_spin_moments_μB": {"Pt": 0.65, "O": {"from": 0.13, "to": 0.33}}}, "list_of_orders": [{"order": "parallel spins", "energy_meV_per_magnetic_atom": 0}, {"order": "spins opposed in 1/4 of the Pt–Pt pairs at 5.75 Å, 1/4 at 6.36 Å and half at 7.16 Å", "energy_meV_per_magnetic_atom": 9.6}, {"order": "spins opposed in half of the Pt–Pt pairs at 5.75 Å, half at 6.36 Å and all at 7.16 Å", "energy_meV_per_magnetic_atom": 17.9}, {"order": "spins opposed in half of the Pt–Pt pairs at 5.75 Å, none at 6.36 Å and all at 7.16 Å", "energy_meV_per_magnetic_atom": 18.0}, {"order": "the ground state's order (spins opposed in half of the Pt–Pt pairs at 5.75 Å, all at 6.36 Å and none at 7.16 Å)", "energy_meV_per_magnetic_atom": 21}, {"order": "spins opposed in all of the Pt–Pt pairs at 5.75 Å, none at 6.36 Å and none at 7.16 Å", "energy_meV_per_magnetic_atom": 36}]}, "ground_state": {"method": "r²SCAN", "program": "dft", "energy_above_hull_meV_per_atom": 0}, "notes_on_the_results": {"notes": ["By their coarse meshes of k-points, the list's energies can be several meV off.", "The magnetic order is undecided, since the lowest states are too close to rank with confidence. One of them has a net moment of 2.0 μB per formula unit, and the values are for another. Spins are opposed in half of the Pt–Pt pairs at 5.76 Å and in all at 6.35 Å. The spins form alternating (110) layers, 4.5 Å apart.", "This is the lowest state found from ten collinear starts. The list's distances and energies, per Pt, are from rougher runs with fewer k-points, on the structure to which parallel spins first relaxed. With the two compared states relaxed and with the full k-points, this state lies 0.7 meV per Pt below parallel spins. The list leaves out further states, from +19.3 up.", "Parallel spins gain 11.1 meV per Pt on leaving the crystal's symmetry, under which the electrons share a degenerate level's orbitals equally. That comes from filling some of those orbitals rather than others, together with the distortion, and mostly from the filling if the atoms hardly move. The comparison of the orders allows for it.", "In its magnetic order, a distortion strains the crystal by up to 1.3% and shifts atoms by up to 0.02 Å, which is averaged out in the structure that is given. Before that averaging, Pt has 4 O (2 at 1.88 and 2 at 1.98 Å)."]}}